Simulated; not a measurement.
{"formula": "HfZr3Pd4", "space_group": "Pm", "property": "plasma frequency and Fermi velocity", "method": {"name": "r²SCAN", "program": "The DFT code and BoltzTraP2 26.3.1", "known_error": "In our tests on 28 metals, its plasma frequencies missed the measured ones by 13% in the median and were mostly too high, most of all in the magnets Fe and FeSn, at 1.7 and 2.6 times the measured."}, "notes": ["BoltzTraP2 interpolated the bands from 2793 irreducible k-points. The sums over the Fermi surface are at 300 K, without spin–orbit coupling. The plasma frequency is Drude's, unscreened. All electrons are taken to have one mean free path λ, which isn't calculated. Correlations that make electrons heavier are left out."], "values": {"plasma_frequency_eV": 2.82, "rms_fermi_velocity_1e5_m_per_s": 2.76, "resistivity_times_mean_free_path_1e-16_ohm_m2": 18.6, "lowest_plasma_frequency_eV": 2.62, "highest_plasma_frequency_eV": 3.13, "resistivity_times_mean_free_path_along_best_axis_1e-16_ohm_m2": 15.4, "resistivity_times_mean_free_path_along_worst_axis_1e-16_ohm_m2": 21.0}, "structure": {"cell": {"a": 5.404, "b": 4.419, "c": 6.327, "beta": 91.23}, "sites": [["Hf", "1a", 0, 0, 0], ["Zr", "1a", 0.2088, 0, 0.4975], ["Zr", "1b", 0.5057, 0.5, 0.8549], ["Zr", "1b", 0.7137, 0.5, 0.3522], ["Pd", "1a", 0.5113, 0, 0.1316], ["Pd", "1a", 0.7017, 0, 0.6314], ["Pd", "1b", 0.014, 0.5, 0.7282], ["Pd", "1b", 0.1984, 0.5, 0.2147]], "relaxed_in": "r²SCAN", "starting_structure": "a guess, made by putting other elements into another crystal's structure, and relaxing or resizing it with learned potentials"}, "ground_state": {"method": "r²SCAN", "program": "dft", "energy_above_hull_meV_per_atom": 14, "magnetic_order": "none"}, "notes_on_the_results": {"notes": ["The plasma frequency is 3.13 eV at 13° from a, 2.70 along b and 2.62 at 13° from the normal to the ab plane, with a root mean square of 2.82. On their own k-mesh, these sums have 0.75 states per eV and atom at the Fermi level.", "The resistivity times λ is 15.4 × 10⁻¹⁶ Ω m² at 19° from a, 20.4 at 19° from the normal to the ab plane and 21.0 along b, with a harmonic mean of 18.6."]}, "run_times": {"this_property": ["r²SCAN single point with band energies, 9 runs (8 atoms, 300 k-points): from 14 s (bands at 145 k-points) to 29 s (bands at 1,008 k-points) on 16 vCPUs (AMD EPYC), summing to 3.8 min.", "BoltzTraP2, band interpolation and Boltzmann transport, 4 runs (8 atoms, 7 bands): from 4 s (145 irreducible k-points) to 40 s (2,793 irreducible k-points) on 4 vCPUs (AMD EPYC), summing to 57 s.", "Together these used 64 vCPU-minutes."]}}